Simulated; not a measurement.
{"formula": "AuNb2S4", "space_group": "P3m1", "property": "orbital make-up of the electronic states", "method": {"name": "r²SCAN+rVV10, with Löwdin's projections of the states", "program": "our DFT code", "known_error": "In our tests on 61 crystals, our DFT code and VASP agreed within 0.05 eV on a centre and 1 point on a share nine times in ten, but another choice of orbitals often changes a share by 10 to 60% of itself, and typically moves a centre by 0.1 eV, or by 0.3 for an early metal's d and 0.7 for a metal's p."}, "notes": ["Our DFT code projects the states on free atoms' orbitals, made orthogonal by Löwdin's method, and our own script averages over energy, so counts and shares are approximate.", "A shell's centre is the mean energy of the middle 80% of its filled states, over all its element's atoms, and its marks are the means around their 10% and 90% points. Its count includes its share of the bonds, so a formally empty shell has one too.", "Energies are from the Fermi level, and states are counted down to −12 eV, or −17 for Nb 4d and S 3p. A shell may have gaps between its marks, so its centre is a mean and needn't be a level. Weight in a distant band can pull a mark far out, and the centre too.", "Densities of states are of both spins, and are converged to about 5%, except beside narrow peaks and in dips. Those at the Fermi level are averaged over about 0.1 eV, so beside a steep edge they take in its tail.", "The rest of the states lies in shells that aren't named, such as most elements' outer s, or in no orbital, as between the atoms. Most metals' empty p shells aren't projected on, so their neighbours' counts and shares take in part of that weight.", "These states are calculated without spin–orbit coupling, which would split Au 5d."], "structure": {"cell": {"a": 3.372, "c": 13.306}, "sites": [["Au", "1a", 0, 0, 0], ["Nb", "1a", 0, 0, 0.2578], ["Nb", "1b", "1/3", "2/3", 0.7106], ["S", "1a", 0, 0, 0.5978], ["S", "1a", 0, 0, 0.8266], ["S", "1b", "1/3", "2/3", 0.1409], ["S", "1b", "1/3", "2/3", 0.3716]], "relaxed_in": "r²SCAN+rVV10", "starting_structure": "a guess, made by putting other elements into another crystal's structure, and relaxing or resizing it with learned potentials"}, "values": {"filled_shells": {"Au 5d": {"electrons_per_atom": 9.6, "centre_eV": -3.83, "lower_mark_eV": -5.9, "upper_mark_eV": -1.9}, "Nb 4d": {"electrons_per_atom": 4.1, "centre_eV": -3.08, "lower_mark_eV": null, "upper_mark_eV": -0.3}, "S 3p": {"electrons_per_atom": 4.4, "centre_eV": -3.76, "lower_mark_eV": -6.3, "upper_mark_eV": -1.5}}, "states_at_the_fermi_level_per_eV_per_atom": 0.38, "mean_states_per_eV_per_atom_in_ranges_from_the_fermi_level": {"−1.5 to 0 eV": 0.47, "−0.3 to 0 eV": 0.64, "0 to 0.3 eV": 0.3, "0 to 1.5 eV": 0.17}, "shares_at_the_fermi_level_percent": {"Nb 4d": 74, "S 3p": 20, "Au 5d": 2, "the rest": 5}, "states_at_the_fermi_level_per_eV_per_atom_of_its_element": {"Au 5d": 0.045, "Nb 4d": 0.98, "S 3p": 0.13}}, "ground_state": {"method": "r²SCAN+rVV10", "program": "our DFT code", "energy_above_hull_meV_per_atom": 90, "magnetic_order": "none"}, "notes_on_the_results": {"notes": ["Part of Nb 4d lies far down, among the s bands, which pull its lower mark down to −9.3 eV, so that isn't given as a value.", "Within 1.5 eV of the Fermi level the density of states, per eV and atom and averaged over about 0.1 eV, is highest (0.97) at −0.30 eV. It stays above half of that from −0.58 to −0.08 eV. Within 1.5 eV of the Fermi level it is lowest (0.009) at −0.85 eV."]}, "run_times": {"this_property": ["Our DFT code, r²SCAN+rVV10 single point with density of states, 2 runs (7 atoms, 2,420-point k-mesh for the density of states, spin-polarised): 35 s (432 k-points) and 38 s (1,296 k-points) on 16 vCPUs (AMD EPYC)."]}}